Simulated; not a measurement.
{"series": "Thermal ALD on Rh(111) from Rh(EtCp)(chd)", "what_changes": "the co-reactant", "about": "These values are gathered from the members' own records, and the series may have further members that aren't given here. A pair of members is compared in the methods that have both. The methods disagree on it if two put it in opposite orders, each by more than any stated margin, and it's otherwise too close to tell if one is within that margin. Signs are counted likewise. A percentage is null where the mean size is within the margin. Agreement between methods doesn't show that they're right.", "quantities": [{"quantity": "the lowest temperature at which the film grows, limited or not, in K", "methods_and_checks": ["Our own mean-field simulations of thermal ALD on one face of the film, every 25 °C from 50 to 650 °C, with rate constants from plane-wave DFT: rev-vdW-DF2's structures and vibrations, and each functional's single points. Doses are 10 Pa of the precursor for 2 s and 100 Pa of each co-reactant for 10 s. optB88-vdW is close kin to rev-vdW-DF2, and RPBE has no dispersion, which can give a molecule a false barrier to landing. The model has only the film's own surface and buries free carbon only where a quantity says so, so it can miss the decomposition that ends a real window. It assumes that by-products never return, so that an uphill cycle can run, that a dose of Si or B limits itself, and that just one layer of a compound film can react in a cycle, and mixes freely. It also assumes that H and a co-reactant's own species don't crowd the precursor's, though in DFT's layers they do. Many windows rest on that, so a note gives rev-vdW-DF2's value with shared crowding where it differs. Each cycle has its own list of steps, whose choice can change a carbon-bearing precursor's growth hundreds of times, and decide whether there is any. A full layer can jam, since a step's products need their whole size in it, which can give a false lack of growth. Growth can be very sensitive to those sizes: making one residue 7% smaller cut one cycle's a hundredfold, and giving fragments that differ only in H their own sizes, in place of one, moved some onsets by over 200 K, in several functionals alike. Growth counts as the film's where it's near its composition, the precursor doesn't go on depositing with its residues, and no one foreign solid stays favoured, with over one atom a nm² of its foreign elements on the face, through all the doses (in unlimited growth, the precursor's) of the last cycle, or of most of the last ones where they swing. One usually is after some dose, so a real film may be impure. Growth doesn't count as self-limited where a longer dose of the precursor, or of a co-reactant with Al or Zn, was found to raise the deposit steeply, to several layers. All four functionals put every checked deposition from a halide, a carbonyl or RuO4 too far uphill, by about half of its enthalpy's mean size, so a lack of growth, or etching, may be false even where they agree. This model missed our pass mark against published processes (70% of each outcome right, and temperatures within 50 K, better than guessing their median and 75% in order). So did an earlier version, whose cases guided its changes. It ran at its own doses, on flat faces, and is fitted to no case, but wasn't built blind to any. Growth counted, self-limited or not, at any temperature that the paper tried, unless one foreign solid stayed favoured. The figures are rev-vdW-DF2's. Its new cases are too few for a pass. Of 6 processes that grew the metal, it grew it in 3, but all of those are just old cases with one more dose. In 6 that grew an oxide or a nitride, it grew no metal, but nothing else either. For 7 precursors, its temperatures of decomposition were a mean 219 K from the published ones (42% of the absolute temperature; +162 K with its sign), or 120 K (23%; +40 K) if their carbon can become graphite, against 85 K for guessing their median. Many of the published ones are only upper bounds, and one is disputed. On the old cases, which are no test of the changes, it grew the metal in 19 of the 24 that did (RPBE in 4, and rev-vdW-DF2 in 2 if every adsorbate crowds every other), and wrongly in 3 of the 11 that didn't. It was off by 78 K (16%; +58 K) in 18 lowest reported temperatures of growth, against 47 K for guessing, and by 267 K (50%; +255 K) in 8 of decomposition, or 126 K (24%; +37 K) with graphite, against 86 K. Temperatures outside 50 to 650 °C count as those ends, and without graphite 9 of the 15 precursors didn't decompose below 650 °C. Most of the processes that grew the metal burn the ligands of Ru, Rh or Ir, and none confirms the model's growth from a chloride, or of a silicide or an aluminide. The model also missed our pass mark on published processes for Co, Cu, Ni, Pt, W and four nitrides, with no silicide or aluminide among them. They were listed beforehand, but the model was then changed after runs on closely related cycles, and a few weren't calculated. In rev-vdW-DF2 it grew the metal in 13 of 15 that did (7 if every adsorbate crowds every other, and 4 in RPBE), though two of those were only a Cu precursor's own decomposition. The count stayed at 13 until more of nitrogen's steps were added, which made it 14, but that came after these results had been seen, so the gain is no test. It grew the metal in just 2 of 12 more that had been set aside as poorer tests. It grew a conducting nitride in 2 of 10 that did, and only from 450 °C. Of 28 that gave an oxide, another nitride or nothing, it wrongly grew the conductor in 11 (4 with that crowding), and nothing in 14. With O₂ or O₃ as the only co-reactant, all 12 processes of Co, Cu, Ni and W really gave oxides, but it gave the metal in 7. It was off by a mean 122 K (23% of the absolute temperature; +89 K with its sign) in 11 lowest reported temperatures of growth, most of all on the nitrides, against 79 K for guessing their median. In 11 temperatures of decomposition, many only bounds and none on Cu or Ni, it was off by 264 K (51%; +264 K), or 135 K (26%; +84 K) with graphite, against 66 K. Those figures count as 650 °C the 2 that didn't grow below that, and the 7 that didn't decompose (1 with graphite)."], "members": [{"member": "(CH3)2NNH2", "note": "None up to 923 K in rev-vdW-DF2, r²SCAN+rVV10, optB88-vdW and RPBE. With shared crowding, 723 K. The cycles already deposit from 648 K in rev-vdW-DF2 (solid C), 698 K in r²SCAN+rVV10 (solid C) and 648 K in optB88-vdW (solid C), and only the favouring of that solid keeps this from counting. How much of it would form wasn't calculated. The precursor's carbon has no sink in the model's main runs, so any that stays shuts the face, and limits the growth by assumption. A lack of deposition by the precursor alone, or a window's upper end, is therefore no sign that it's stable. In the other limit, if its carbon can also become graphite with no barrier, which may be too easy, the precursor alone first goes on depositing at 325 °C in rev-vdW-DF2. Only bare C atoms and chains become graphite, so any other fragments can jam the face, and delay that by over 100 K."}, {"member": "(CH3)3CNH2", "note": "None up to 923 K in rev-vdW-DF2, r²SCAN+rVV10, optB88-vdW and RPBE. The precursor's carbon has no sink in the model's main runs, so any that stays shuts the face, and limits the growth by assumption. A lack of deposition by the precursor alone, or a window's upper end, is therefore no sign that it's stable. In the other limit, if its carbon can also become graphite with no barrier, which may be too easy, the precursor alone first goes on depositing at 325 °C in rev-vdW-DF2. Only bare C atoms and chains become graphite, so any other fragments can jam the face, and delay that by over 100 K."}, {"member": "CH3CH(CH3)OH", "note": "None up to 923 K in rev-vdW-DF2, r²SCAN+rVV10, optB88-vdW and RPBE. The cycles already deposit from 923 K in optB88-vdW (solid C), and only the favouring of that solid keeps this from counting. How much of it would form wasn't calculated. The precursor's carbon has no sink in the model's main runs, so any that stays shuts the face, and limits the growth by assumption. A lack of deposition by the precursor alone, or a window's upper end, is therefore no sign that it's stable. In the other limit, if its carbon can also become graphite with no barrier, which may be too easy, the precursor alone first goes on depositing at 325 °C in rev-vdW-DF2. Only bare C atoms and chains become graphite, so any other fragments can jam the face, and delay that by over 100 K."}, {"member": "CH3CH2I and then H2", "note": "None up to 923 K in RPBE. The cycles already deposit from 548 K in rev-vdW-DF2 (solid C) and 523 K in optB88-vdW (solid C), and only the favouring of that solid keeps this from counting. How much of it would form wasn't calculated. At 350 °C rev-vdW-DF2 favours solid C after Rh(EtCp)(chd), by 0.81 eV an atom; and C after CH3CH2I, by 0.81 eV an atom. The model keeps such atoms on top, for another dose to remove, so a real film may be less pure, or that solid. The precursor's carbon has no sink in the model's main runs, so any that stays shuts the face, and limits the growth by assumption. A lack of deposition by the precursor alone, or a window's upper end, is therefore no sign that it's stable. In the other limit, if its carbon can also become graphite with no barrier, which may be too easy, the precursor alone first goes on depositing at 325 °C in rev-vdW-DF2. Only bare C atoms and chains become graphite, so any other fragments can jam the face, and delay that by over 100 K.", "rev-vdW-DF2": 573.0, "r²SCAN+rVV10": 573.0, "optB88-vdW": 573.0}, {"member": "CH3CH2OH", "note": "None up to 923 K in rev-vdW-DF2, r²SCAN+rVV10, optB88-vdW and RPBE. The cycles already deposit from 898 K in optB88-vdW (solid C), and only the favouring of that solid keeps this from counting. How much of it would form wasn't calculated. The precursor's carbon has no sink in the model's main runs, so any that stays shuts the face, and limits the growth by assumption. A lack of deposition by the precursor alone, or a window's upper end, is therefore no sign that it's stable. In the other limit, if its carbon can also become graphite with no barrier, which may be too easy, the precursor alone first goes on depositing at 325 °C in rev-vdW-DF2. Only bare C atoms and chains become graphite, so any other fragments can jam the face, and delay that by over 100 K."}, {"member": "CH3OH", "note": "None up to 923 K in rev-vdW-DF2, r²SCAN+rVV10, optB88-vdW and RPBE. The cycles already deposit from 898 K in optB88-vdW (solid C), and only the favouring of that solid keeps this from counting. How much of it would form wasn't calculated. The precursor's carbon has no sink in the model's main runs, so any that stays shuts the face, and limits the growth by assumption. A lack of deposition by the precursor alone, or a window's upper end, is therefore no sign that it's stable. In the other limit, if its carbon can also become graphite with no barrier, which may be too easy, the precursor alone first goes on depositing at 325 °C in rev-vdW-DF2. Only bare C atoms and chains become graphite, so any other fragments can jam the face, and delay that by over 100 K."}, {"member": "H2", "note": "None up to 923 K in RPBE. With shared crowding, 598 K. The cycles already deposit from 548 K in rev-vdW-DF2 (solid C) and 523 K in optB88-vdW (solid C), and only the favouring of that solid keeps this from counting. How much of it would form wasn't calculated. At 350 °C rev-vdW-DF2 favours solid C after Rh(EtCp)(chd), by 0.81 eV an atom. The model keeps such atoms on top, for another dose to remove, so a real film may be less pure, or that solid. The precursor's carbon has no sink in the model's main runs, so any that stays shuts the face, and limits the growth by assumption. A lack of deposition by the precursor alone, or a window's upper end, is therefore no sign that it's stable. In the other limit, if its carbon can also become graphite with no barrier, which may be too easy, the precursor alone first goes on depositing at 325 °C in rev-vdW-DF2. Only bare C atoms and chains become graphite, so any other fragments can jam the face, and delay that by over 100 K.", "rev-vdW-DF2": 573.0, "r²SCAN+rVV10": 573.0, "optB88-vdW": 573.0}, {"member": "H2O", "note": "None up to 923 K in RPBE. With shared crowding, 698 K. The cycles already deposit from 623 K in rev-vdW-DF2 (solid C) and 598 K in optB88-vdW (solid C), and only the favouring of that solid keeps this from counting. How much of it would form wasn't calculated. At 400 °C rev-vdW-DF2 favours solid C after Rh(EtCp)(chd), by 0.82 eV an atom. The model keeps such atoms on top, for another dose to remove, so a real film may be less pure, or that solid. The precursor's carbon has no sink in the model's main runs, so any that stays shuts the face, and limits the growth by assumption. A lack of deposition by the precursor alone, or a window's upper end, is therefore no sign that it's stable. In the other limit, if its carbon can also become graphite with no barrier, which may be too easy, the precursor alone first goes on depositing at 325 °C in rev-vdW-DF2. Only bare C atoms and chains become graphite, so any other fragments can jam the face, and delay that by over 100 K. At 375 °C in r²SCAN+rVV10 the cycles don't settle, but swing, and their mean is given. Such swings need the model's uniform layer, and may not be real.", "rev-vdW-DF2": 648.0, "r²SCAN+rVV10": 648.0, "optB88-vdW": 623.0}, {"member": "H2O2", "note": "None up to 923 K in RPBE. With shared crowding, 723 K. The cycles already deposit from 448 K in rev-vdW-DF2 (solid C), 523 K in r²SCAN+rVV10 (solid C) and 423 K in optB88-vdW (solid C), and only the favouring of that solid keeps this from counting. How much of it would form wasn't calculated. At 300 °C rev-vdW-DF2 favours solid C after Rh(EtCp)(chd), by 0.72 eV an atom; and RhO2 after H2O2, by 0.09 eV an atom. The model keeps such atoms on top, for another dose to remove, so a real film may be less pure, or that solid. Its outcome depends on steps whose tops weren't found. The precursor's carbon has no sink in the model's main runs, so any that stays shuts the face, and limits the growth by assumption. A lack of deposition by the precursor alone, or a window's upper end, is therefore no sign that it's stable. In the other limit, if its carbon can also become graphite with no barrier, which may be too easy, the precursor alone first goes on depositing at 325 °C in rev-vdW-DF2. Only bare C atoms and chains become graphite, so any other fragments can jam the face, and delay that by over 100 K.", "rev-vdW-DF2": 473.0, "r²SCAN+rVV10": 548.0, "optB88-vdW": 473.0}, {"member": "HCHO", "note": "None up to 923 K in rev-vdW-DF2, r²SCAN+rVV10, optB88-vdW and RPBE. The cycles already deposit from 798 K in rev-vdW-DF2 (solid C), 473 K in r²SCAN+rVV10 (solid C) and 623 K in optB88-vdW (solid C), and only the favouring of that solid keeps this from counting. How much of it would form wasn't calculated. The precursor's carbon has no sink in the model's main runs, so any that stays shuts the face, and limits the growth by assumption. A lack of deposition by the precursor alone, or a window's upper end, is therefore no sign that it's stable. In the other limit, if its carbon can also become graphite with no barrier, which may be too easy, the precursor alone first goes on depositing at 325 °C in rev-vdW-DF2. Only bare C atoms and chains become graphite, so any other fragments can jam the face, and delay that by over 100 K. "}, {"member": "HCOOH", "note": "None up to 923 K in RPBE. With shared crowding, 723 K. The cycles already deposit from 723 K in rev-vdW-DF2 (solid C), 773 K in r²SCAN+rVV10 (solid C) and 723 K in optB88-vdW (solid C), and only the favouring of that solid keeps this from counting. How much of it would form wasn't calculated. The precursor's carbon has no sink in the model's main runs, so any that stays shuts the face, and limits the growth by assumption. A lack of deposition by the precursor alone, or a window's upper end, is therefore no sign that it's stable. In the other limit, if its carbon can also become graphite with no barrier, which may be too easy, the precursor alone first goes on depositing at 325 °C in rev-vdW-DF2. Only bare C atoms and chains become graphite, so any other fragments can jam the face, and delay that by over 100 K.", "rev-vdW-DF2": 748.0, "r²SCAN+rVV10": 823.0, "optB88-vdW": 748.0}, {"member": "HI and then H2", "note": "None up to 923 K in RPBE. With shared crowding, 598 K. The cycles already deposit from 548 K in rev-vdW-DF2 (solid C) and 523 K in optB88-vdW (solid C), and only the favouring of that solid keeps this from counting. How much of it would form wasn't calculated. At 350 °C rev-vdW-DF2 favours solid C after Rh(EtCp)(chd), by 0.81 eV an atom; and C after HI, by 0.71 eV an atom. The model keeps such atoms on top, for another dose to remove, so a real film may be less pure, or that solid. The precursor's carbon has no sink in the model's main runs, so any that stays shuts the face, and limits the growth by assumption. A lack of deposition by the precursor alone, or a window's upper end, is therefore no sign that it's stable. In the other limit, if its carbon can also become graphite with no barrier, which may be too easy, the precursor alone first goes on depositing at 325 °C in rev-vdW-DF2. Only bare C atoms and chains become graphite, so any other fragments can jam the face, and delay that by over 100 K.", "rev-vdW-DF2": 573.0, "r²SCAN+rVV10": 573.0, "optB88-vdW": 573.0}, {"member": "N2H4", "note": "None up to 923 K in RPBE. With shared crowding, 748 K. At 375 °C rev-vdW-DF2 favours solid C after Rh(EtCp)(chd), by 0.82 eV an atom. The model keeps such atoms on top, for another dose to remove, so a real film may be less pure, or that solid. The precursor's carbon has no sink in the model's main runs, so any that stays shuts the face, and limits the growth by assumption. A lack of deposition by the precursor alone, or a window's upper end, is therefore no sign that it's stable. In the other limit, if its carbon can also become graphite with no barrier, which may be too easy, the precursor alone first goes on depositing at 325 °C in rev-vdW-DF2. Only bare C atoms and chains become graphite, so any other fragments can jam the face, and delay that by over 100 K.", "rev-vdW-DF2": 623.0, "r²SCAN+rVV10": 648.0, "optB88-vdW": 598.0}, {"member": "N2O", "note": "None up to 923 K in RPBE. With shared crowding, 598 K. The cycles already deposit from 473 K in rev-vdW-DF2 (solid C), 523 K in r²SCAN+rVV10 (solid C) and 473 K in optB88-vdW (solid C), and only the favouring of that solid keeps this from counting. How much of it would form wasn't calculated. At 350 °C rev-vdW-DF2 favours solid C after Rh(EtCp)(chd), by 0.73 eV an atom; and RhO2 after N2O, by 0.07 eV an atom. The model keeps such atoms on top, for another dose to remove, so a real film may be less pure, or that solid. The precursor's carbon has no sink in the model's main runs, so any that stays shuts the face, and limits the growth by assumption. A lack of deposition by the precursor alone, or a window's upper end, is therefore no sign that it's stable. In the other limit, if its carbon can also become graphite with no barrier, which may be too easy, the precursor alone first goes on depositing at 325 °C in rev-vdW-DF2. Only bare C atoms and chains become graphite, so any other fragments can jam the face, and delay that by over 100 K.", "rev-vdW-DF2": 548.0, "r²SCAN+rVV10": 598.0, "optB88-vdW": 523.0}, {"member": "NH3", "note": "None up to 923 K in RPBE. With shared crowding, none. The cycles already deposit from 648 K in rev-vdW-DF2 (solid C), 673 K in r²SCAN+rVV10 (solid C) and 648 K in optB88-vdW (solid C), and only the favouring of that solid keeps this from counting. How much of it would form wasn't calculated. At 400 °C rev-vdW-DF2 favours solid C after Rh(EtCp)(chd), by 0.83 eV an atom. The model keeps such atoms on top, for another dose to remove, so a real film may be less pure, or that solid. The precursor's carbon has no sink in the model's main runs, so any that stays shuts the face, and limits the growth by assumption. A lack of deposition by the precursor alone, or a window's upper end, is therefore no sign that it's stable. In the other limit, if its carbon can also become graphite with no barrier, which may be too easy, the precursor alone first goes on depositing at 325 °C in rev-vdW-DF2. Only bare C atoms and chains become graphite, so any other fragments can jam the face, and delay that by over 100 K. At 375 °C in rev-vdW-DF2 the cycles don't settle, but swing, and their mean is given. Such swings need the model's uniform layer, and may not be real.", "rev-vdW-DF2": 673.0, "r²SCAN+rVV10": 698.0, "optB88-vdW": 673.0}, {"member": "NH3 and then H2", "note": "None up to 923 K in RPBE. With shared crowding, 598 K. The cycles already deposit from 548 K in rev-vdW-DF2 (solid C) and 523 K in optB88-vdW (solid C), and only the favouring of that solid keeps this from counting. How much of it would form wasn't calculated. At 350 °C rev-vdW-DF2 favours solid C after Rh(EtCp)(chd), by 0.81 eV an atom; and C after NH3, by 0.78 eV an atom. The model keeps such atoms on top, for another dose to remove, so a real film may be less pure, or that solid. The precursor's carbon has no sink in the model's main runs, so any that stays shuts the face, and limits the growth by assumption. A lack of deposition by the precursor alone, or a window's upper end, is therefore no sign that it's stable. In the other limit, if its carbon can also become graphite with no barrier, which may be too easy, the precursor alone first goes on depositing at 325 °C in rev-vdW-DF2. Only bare C atoms and chains become graphite, so any other fragments can jam the face, and delay that by over 100 K.", "rev-vdW-DF2": 573.0, "r²SCAN+rVV10": 573.0, "optB88-vdW": 573.0}, {"member": "O2", "note": "None up to 923 K in RPBE. With shared crowding, 723 K. The cycles already deposit from 423 K in rev-vdW-DF2 (solid C), 473 K in r²SCAN+rVV10 (solid C) and 448 K in optB88-vdW (solid RhO2), and only the favouring of that solid keeps this from counting. How much of it would form wasn't calculated. At 300 °C rev-vdW-DF2 favours solid C after Rh(EtCp)(chd), by 0.72 eV an atom; and RhO2 after O2, by 0.40 eV an atom. The model keeps such atoms on top, for another dose to remove, so a real film may be less pure, or that solid. The precursor's carbon has no sink in the model's main runs, so any that stays shuts the face, and limits the growth by assumption. A lack of deposition by the precursor alone, or a window's upper end, is therefore no sign that it's stable. In the other limit, if its carbon can also become graphite with no barrier, which may be too easy, the precursor alone first goes on depositing at 325 °C in rev-vdW-DF2. Only bare C atoms and chains become graphite, so any other fragments can jam the face, and delay that by over 100 K. RhO2 leaves as fast as its vapour pressure in the model allows at 350 to 400 °C in RPBE. That rate is an upper bound, and the pressure can be several powers of ten off, so any etching, onset or end of growth there is unsure. Up to 400 °C the film is etched as RhO2 in only some functionals (375 to 400 °C in RPBE), so that may be their error. At 375 °C that gas's vapour pressure is about 1e-17 Pa in rev-vdW-DF2, 1e-23 Pa in r²SCAN+rVV10, 1e-18 Pa in optB88-vdW and 1e-5 Pa in RPBE.", "rev-vdW-DF2": 448.0, "r²SCAN+rVV10": 498.0, "optB88-vdW": 473.0}, {"member": "O2 and then CH3OH", "note": "None up to 923 K in RPBE. With shared crowding, 723 K. The cycles already deposit from 473 K in r²SCAN+rVV10 (solid C) and 398 K in optB88-vdW (solid C), and only the favouring of that solid keeps this from counting. How much of it would form wasn't calculated. At 275 °C rev-vdW-DF2 favours solid C after Rh(EtCp)(chd), by 0.68 eV an atom; and RhO2 after O2, by 0.39 eV an atom; and C after CH3OH, by 0.21 eV an atom. The model keeps such atoms on top, for another dose to remove, so a real film may be less pure, or that solid. The precursor's carbon has no sink in the model's main runs, so any that stays shuts the face, and limits the growth by assumption. A lack of deposition by the precursor alone, or a window's upper end, is therefore no sign that it's stable. In the other limit, if its carbon can also become graphite with no barrier, which may be too easy, the precursor alone first goes on depositing at 325 °C in rev-vdW-DF2. Only bare C atoms and chains become graphite, so any other fragments can jam the face, and delay that by over 100 K. RhO2 leaves as fast as its vapour pressure in the model allows at 350 to 400 °C in RPBE. That rate is an upper bound, and the pressure can be several powers of ten off, so any etching, onset or end of growth there is unsure. Up to 400 °C the film is etched as RhO2 in only some functionals (375 to 400 °C in RPBE), so that may be their error. At 375 °C that gas's vapour pressure is about 1e-17 Pa in rev-vdW-DF2, 1e-23 Pa in r²SCAN+rVV10, 1e-18 Pa in optB88-vdW and 1e-5 Pa in RPBE.", "rev-vdW-DF2": 423.0, "r²SCAN+rVV10": 498.0, "optB88-vdW": 423.0}, {"member": "O2 and then H2", "note": "None up to 923 K in RPBE. With shared crowding, 423 K. At 275 °C rev-vdW-DF2 favours solid C after Rh(EtCp)(chd), by 0.62 eV an atom; and RhO2 after O2, by 0.39 eV an atom. The model keeps such atoms on top, for another dose to remove, so a real film may be less pure, or that solid. The precursor's carbon has no sink in the model's main runs, so any that stays shuts the face, and limits the growth by assumption. A lack of deposition by the precursor alone, or a window's upper end, is therefore no sign that it's stable. In the other limit, if its carbon can also become graphite with no barrier, which may be too easy, the precursor alone first goes on depositing at 325 °C in rev-vdW-DF2. Only bare C atoms and chains become graphite, so any other fragments can jam the face, and delay that by over 100 K. RhO2 leaves as fast as its vapour pressure in the model allows at 350 to 400 °C in RPBE. That rate is an upper bound, and the pressure can be several powers of ten off, so any etching, onset or end of growth there is unsure. Up to 400 °C the film is etched as RhO2 in only some functionals (375 to 400 °C in RPBE), so that may be their error. At 375 °C that gas's vapour pressure is about 1e-17 Pa in rev-vdW-DF2, 1e-23 Pa in r²SCAN+rVV10, 1e-18 Pa in optB88-vdW and 1e-5 Pa in RPBE.", "rev-vdW-DF2": 398.0, "r²SCAN+rVV10": 423.0, "optB88-vdW": 398.0}, {"member": "O2 and then NH3", "note": "None up to 923 K in RPBE. With shared crowding, 648 K. The cycles already deposit from 448 K in r²SCAN+rVV10 (solid C) and 423 K in optB88-vdW (solid RhO2), and only the favouring of that solid keeps this from counting. How much of it would form wasn't calculated. At 275 °C rev-vdW-DF2 favours solid C after Rh(EtCp)(chd), by 0.72 eV an atom; and RhO2 after O2, by 0.39 eV an atom; and RhO2 after NH3, by 0.39 eV an atom. The model keeps such atoms on top, for another dose to remove, so a real film may be less pure, or that solid. Its outcome depends on steps whose tops weren't found. The precursor's carbon has no sink in the model's main runs, so any that stays shuts the face, and limits the growth by assumption. A lack of deposition by the precursor alone, or a window's upper end, is therefore no sign that it's stable. In the other limit, if its carbon can also become graphite with no barrier, which may be too easy, the precursor alone first goes on depositing at 325 °C in rev-vdW-DF2. Only bare C atoms and chains become graphite, so any other fragments can jam the face, and delay that by over 100 K. RhO2 leaves as fast as its vapour pressure in the model allows at 350 to 400 °C in RPBE. That rate is an upper bound, and the pressure can be several powers of ten off, so any etching, onset or end of growth there is unsure. Up to 400 °C the film is etched as RhO2 in only some functionals (375 to 400 °C in RPBE), so that may be their error. At 375 °C that gas's vapour pressure is about 1e-17 Pa in rev-vdW-DF2, 1e-23 Pa in r²SCAN+rVV10, 1e-18 Pa in optB88-vdW and 1e-5 Pa in RPBE.", "rev-vdW-DF2": 423.0, "r²SCAN+rVV10": 498.0, "optB88-vdW": 473.0}, {"member": "O3", "note": "None up to 923 K in RPBE. With shared crowding, none. The cycles already deposit from 448 K in optB88-vdW (solid RhO2), and only the favouring of that solid keeps this from counting. How much of it would form wasn't calculated. At 300 °C rev-vdW-DF2 favours solid C after Rh(EtCp)(chd), by 0.72 eV an atom; and RhO2 after O3, by 1.18 eV an atom. The model keeps such atoms on top, for another dose to remove, so a real film may be less pure, or that solid. The precursor's carbon has no sink in the model's main runs, so any that stays shuts the face, and limits the growth by assumption. A lack of deposition by the precursor alone, or a window's upper end, is therefore no sign that it's stable. In the other limit, if its carbon can also become graphite with no barrier, which may be too easy, the precursor alone first goes on depositing at 325 °C in rev-vdW-DF2. Only bare C atoms and chains become graphite, so any other fragments can jam the face, and delay that by over 100 K. RhO2 leaves as fast as its vapour pressure in the model allows at 350 °C in RPBE. That rate is an upper bound, and the pressure can be several powers of ten off, so any etching, onset or end of growth there is unsure.", "rev-vdW-DF2": 448.0, "r²SCAN+rVV10": 473.0, "optB88-vdW": 473.0}, {"member": "O3 and then H2", "note": "None up to 923 K in RPBE. With shared crowding, 498 K. At 250 °C rev-vdW-DF2 favours solid C after Rh(EtCp)(chd), by 0.52 eV an atom; and RhO2 after O3, by 1.24 eV an atom. The model keeps such atoms on top, for another dose to remove, so a real film may be less pure, or that solid. The precursor's carbon has no sink in the model's main runs, so any that stays shuts the face, and limits the growth by assumption. A lack of deposition by the precursor alone, or a window's upper end, is therefore no sign that it's stable. In the other limit, if its carbon can also become graphite with no barrier, which may be too easy, the precursor alone first goes on depositing at 325 °C in rev-vdW-DF2. Only bare C atoms and chains become graphite, so any other fragments can jam the face, and delay that by over 100 K.", "rev-vdW-DF2": 373.0, "r²SCAN+rVV10": 398.0, "optB88-vdW": 398.0}, {"member": "chd", "note": "None up to 923 K in rev-vdW-DF2, r²SCAN+rVV10, optB88-vdW and RPBE. The cycles already deposit from 873 K in optB88-vdW (solid C), and only the favouring of that solid keeps this from counting. How much of it would form wasn't calculated. The precursor's carbon has no sink in the model's main runs, so any that stays shuts the face, and limits the growth by assumption. A lack of deposition by the precursor alone, or a window's upper end, is therefore no sign that it's stable. In the other limit, if its carbon can also become graphite with no barrier, which may be too easy, the precursor alone first goes on depositing at 325 °C in rev-vdW-DF2. Only bare C atoms and chains become graphite, so any other fragments can jam the face, and delay that by over 100 K."}], "agreement": {"margin": 25.0, "all methods": {"on_each_member's_sign": {"agree": 16, "disagree": 0}, "on_each_pair's_order": {"agree": 87, "disagree": 0, "too_close_to_tell": 33}}, "r²SCAN+rVV10 against rev-vdW-DF2": {"on_each_member's_sign": {"agree": 16, "disagree": 0}, "on_each_pair's_order": {"agree": 93, "disagree": 0, "too_close_to_tell": 27}, "mean_difference": 32.8, "mean_absolute_difference_as_percent_of_the_mean_size": 6.2, "mean_absolute_difference_in_changes_between_members_as_percent_of_their_mean_size": 26.6}, "optB88-vdW against rev-vdW-DF2": {"on_each_member's_sign": {"agree": 16, "disagree": 0}, "on_each_pair's_order": {"agree": 91, "disagree": 0, "too_close_to_tell": 29}, "mean_difference": 3.12, "mean_absolute_difference_as_percent_of_the_mean_size": 2.3, "mean_absolute_difference_in_changes_between_members_as_percent_of_their_mean_size": 16.7}}}, {"quantity": "the width of the film's window of self-limited growth up to 400 °C, in K (25 for each temperature in it)", "methods_and_checks": ["Our own mean-field simulations of thermal ALD on one face of the film, every 25 °C from 50 to 650 °C, with rate constants from plane-wave DFT: rev-vdW-DF2's structures and vibrations, and each functional's single points. Doses are 10 Pa of the precursor for 2 s and 100 Pa of each co-reactant for 10 s. optB88-vdW is close kin to rev-vdW-DF2, and RPBE has no dispersion, which can give a molecule a false barrier to landing. The model has only the film's own surface and buries free carbon only where a quantity says so, so it can miss the decomposition that ends a real window. It assumes that by-products never return, so that an uphill cycle can run, that a dose of Si or B limits itself, and that just one layer of a compound film can react in a cycle, and mixes freely. It also assumes that H and a co-reactant's own species don't crowd the precursor's, though in DFT's layers they do. Many windows rest on that, so a note gives rev-vdW-DF2's value with shared crowding where it differs. Each cycle has its own list of steps, whose choice can change a carbon-bearing precursor's growth hundreds of times, and decide whether there is any. A full layer can jam, since a step's products need their whole size in it, which can give a false lack of growth. Growth can be very sensitive to those sizes: making one residue 7% smaller cut one cycle's a hundredfold, and giving fragments that differ only in H their own sizes, in place of one, moved some onsets by over 200 K, in several functionals alike. Growth counts as the film's where it's near its composition, the precursor doesn't go on depositing with its residues, and no one foreign solid stays favoured, with over one atom a nm² of its foreign elements on the face, through all the doses (in unlimited growth, the precursor's) of the last cycle, or of most of the last ones where they swing. One usually is after some dose, so a real film may be impure. Growth doesn't count as self-limited where a longer dose of the precursor, or of a co-reactant with Al or Zn, was found to raise the deposit steeply, to several layers. All four functionals put every checked deposition from a halide, a carbonyl or RuO4 too far uphill, by about half of its enthalpy's mean size, so a lack of growth, or etching, may be false even where they agree. This model missed our pass mark against published processes (70% of each outcome right, and temperatures within 50 K, better than guessing their median and 75% in order). So did an earlier version, whose cases guided its changes. It ran at its own doses, on flat faces, and is fitted to no case, but wasn't built blind to any. Growth counted, self-limited or not, at any temperature that the paper tried, unless one foreign solid stayed favoured. The figures are rev-vdW-DF2's. Its new cases are too few for a pass. Of 6 processes that grew the metal, it grew it in 3, but all of those are just old cases with one more dose. In 6 that grew an oxide or a nitride, it grew no metal, but nothing else either. For 7 precursors, its temperatures of decomposition were a mean 219 K from the published ones (42% of the absolute temperature; +162 K with its sign), or 120 K (23%; +40 K) if their carbon can become graphite, against 85 K for guessing their median. Many of the published ones are only upper bounds, and one is disputed. On the old cases, which are no test of the changes, it grew the metal in 19 of the 24 that did (RPBE in 4, and rev-vdW-DF2 in 2 if every adsorbate crowds every other), and wrongly in 3 of the 11 that didn't. It was off by 78 K (16%; +58 K) in 18 lowest reported temperatures of growth, against 47 K for guessing, and by 267 K (50%; +255 K) in 8 of decomposition, or 126 K (24%; +37 K) with graphite, against 86 K. Temperatures outside 50 to 650 °C count as those ends, and without graphite 9 of the 15 precursors didn't decompose below 650 °C. Most of the processes that grew the metal burn the ligands of Ru, Rh or Ir, and none confirms the model's growth from a chloride, or of a silicide or an aluminide. The model also missed our pass mark on published processes for Co, Cu, Ni, Pt, W and four nitrides, with no silicide or aluminide among them. They were listed beforehand, but the model was then changed after runs on closely related cycles, and a few weren't calculated. In rev-vdW-DF2 it grew the metal in 13 of 15 that did (7 if every adsorbate crowds every other, and 4 in RPBE), though two of those were only a Cu precursor's own decomposition. The count stayed at 13 until more of nitrogen's steps were added, which made it 14, but that came after these results had been seen, so the gain is no test. It grew the metal in just 2 of 12 more that had been set aside as poorer tests. It grew a conducting nitride in 2 of 10 that did, and only from 450 °C. Of 28 that gave an oxide, another nitride or nothing, it wrongly grew the conductor in 11 (4 with that crowding), and nothing in 14. With O₂ or O₃ as the only co-reactant, all 12 processes of Co, Cu, Ni and W really gave oxides, but it gave the metal in 7. It was off by a mean 122 K (23% of the absolute temperature; +89 K with its sign) in 11 lowest reported temperatures of growth, most of all on the nitrides, against 79 K for guessing their median. In 11 temperatures of decomposition, many only bounds and none on Cu or Ni, it was off by 264 K (51%; +264 K), or 135 K (26%; +84 K) with graphite, against 66 K. Those figures count as 650 °C the 2 that didn't grow below that, and the 7 that didn't decompose (1 with graphite)."], "members": [{"member": "(CH3)2NNH2", "note": "The precursor's carbon has no sink in the model's main runs, so any that stays shuts the face, and limits the growth by assumption. A lack of deposition by the precursor alone, or a window's upper end, is therefore no sign that it's stable. In the other limit, if its carbon can also become graphite with no barrier, which may be too easy, the precursor alone first goes on depositing at 325 °C in rev-vdW-DF2. Only bare C atoms and chains become graphite, so any other fragments can jam the face, and delay that by over 100 K.", "rev-vdW-DF2": 0.0, "r²SCAN+rVV10": 0.0, "optB88-vdW": 0.0, "RPBE": 0.0}, {"member": "(CH3)3CNH2", "note": "The precursor's carbon has no sink in the model's main runs, so any that stays shuts the face, and limits the growth by assumption. A lack of deposition by the precursor alone, or a window's upper end, is therefore no sign that it's stable. In the other limit, if its carbon can also become graphite with no barrier, which may be too easy, the precursor alone first goes on depositing at 325 °C in rev-vdW-DF2. Only bare C atoms and chains become graphite, so any other fragments can jam the face, and delay that by over 100 K.", "rev-vdW-DF2": 0.0, "r²SCAN+rVV10": 0.0, "optB88-vdW": 0.0, "RPBE": 0.0}, {"member": "CH3CH(CH3)OH", "note": "The precursor's carbon has no sink in the model's main runs, so any that stays shuts the face, and limits the growth by assumption. A lack of deposition by the precursor alone, or a window's upper end, is therefore no sign that it's stable. In the other limit, if its carbon can also become graphite with no barrier, which may be too easy, the precursor alone first goes on depositing at 325 °C in rev-vdW-DF2. Only bare C atoms and chains become graphite, so any other fragments can jam the face, and delay that by over 100 K.", "rev-vdW-DF2": 0.0, "r²SCAN+rVV10": 0.0, "optB88-vdW": 0.0, "RPBE": 0.0}, {"member": "CH3CH2I and then H2", "note": "The precursor's own deposition leaves 25 K of rev-vdW-DF2's window if its carbon can also become graphite with no barrier. At 350 °C rev-vdW-DF2 favours solid C after Rh(EtCp)(chd), by 0.81 eV an atom; and C after CH3CH2I, by 0.81 eV an atom. The model keeps such atoms on top, for another dose to remove, so a real film may be less pure, or that solid. The precursor's carbon has no sink in the model's main runs, so any that stays shuts the face, and limits the growth by assumption. A lack of deposition by the precursor alone, or a window's upper end, is therefore no sign that it's stable. In the other limit, if its carbon can also become graphite with no barrier, which may be too easy, the precursor alone first goes on depositing at 325 °C in rev-vdW-DF2. Only bare C atoms and chains become graphite, so any other fragments can jam the face, and delay that by over 100 K.", "rev-vdW-DF2": 125.0, "r²SCAN+rVV10": 125.0, "optB88-vdW": 125.0, "RPBE": 0.0}, {"member": "CH3CH2OH", "note": "The precursor's carbon has no sink in the model's main runs, so any that stays shuts the face, and limits the growth by assumption. A lack of deposition by the precursor alone, or a window's upper end, is therefore no sign that it's stable. In the other limit, if its carbon can also become graphite with no barrier, which may be too easy, the precursor alone first goes on depositing at 325 °C in rev-vdW-DF2. Only bare C atoms and chains become graphite, so any other fragments can jam the face, and delay that by over 100 K.", "rev-vdW-DF2": 0.0, "r²SCAN+rVV10": 0.0, "optB88-vdW": 0.0, "RPBE": 0.0}, {"member": "CH3OH", "note": "The precursor's carbon has no sink in the model's main runs, so any that stays shuts the face, and limits the growth by assumption. A lack of deposition by the precursor alone, or a window's upper end, is therefore no sign that it's stable. In the other limit, if its carbon can also become graphite with no barrier, which may be too easy, the precursor alone first goes on depositing at 325 °C in rev-vdW-DF2. Only bare C atoms and chains become graphite, so any other fragments can jam the face, and delay that by over 100 K.", "rev-vdW-DF2": 0.0, "r²SCAN+rVV10": 0.0, "optB88-vdW": 0.0, "RPBE": 0.0}, {"member": "H2", "note": "With shared crowding, 100 K. The precursor's own deposition leaves 25 K of rev-vdW-DF2's window if its carbon can also become graphite with no barrier. At 350 °C rev-vdW-DF2 favours solid C after Rh(EtCp)(chd), by 0.81 eV an atom. The model keeps such atoms on top, for another dose to remove, so a real film may be less pure, or that solid. The precursor's carbon has no sink in the model's main runs, so any that stays shuts the face, and limits the growth by assumption. A lack of deposition by the precursor alone, or a window's upper end, is therefore no sign that it's stable. In the other limit, if its carbon can also become graphite with no barrier, which may be too easy, the precursor alone first goes on depositing at 325 °C in rev-vdW-DF2. Only bare C atoms and chains become graphite, so any other fragments can jam the face, and delay that by over 100 K.", "rev-vdW-DF2": 125.0, "r²SCAN+rVV10": 125.0, "optB88-vdW": 125.0, "RPBE": 0.0}, {"member": "H2O", "note": "With shared crowding, 0 K. The precursor's own deposition leaves 0 K of rev-vdW-DF2's window if its carbon can also become graphite with no barrier. At 400 °C rev-vdW-DF2 favours solid C after Rh(EtCp)(chd), by 0.82 eV an atom. The model keeps such atoms on top, for another dose to remove, so a real film may be less pure, or that solid. The precursor's carbon has no sink in the model's main runs, so any that stays shuts the face, and limits the growth by assumption. A lack of deposition by the precursor alone, or a window's upper end, is therefore no sign that it's stable. In the other limit, if its carbon can also become graphite with no barrier, which may be too easy, the precursor alone first goes on depositing at 325 °C in rev-vdW-DF2. Only bare C atoms and chains become graphite, so any other fragments can jam the face, and delay that by over 100 K. At 375 °C in r²SCAN+rVV10 the cycles don't settle, but swing, and their mean is given. Such swings need the model's uniform layer, and may not be real.", "rev-vdW-DF2": 50.0, "r²SCAN+rVV10": 50.0, "optB88-vdW": 75.0, "RPBE": 0.0}, {"member": "H2O2", "note": "With shared crowding, 0 K. The precursor's own deposition leaves 125 K of rev-vdW-DF2's window if its carbon can also become graphite with no barrier. At 300 °C rev-vdW-DF2 favours solid C after Rh(EtCp)(chd), by 0.72 eV an atom; and RhO2 after H2O2, by 0.09 eV an atom. The model keeps such atoms on top, for another dose to remove, so a real film may be less pure, or that solid. Its outcome depends on steps whose tops weren't found. The precursor's carbon has no sink in the model's main runs, so any that stays shuts the face, and limits the growth by assumption. A lack of deposition by the precursor alone, or a window's upper end, is therefore no sign that it's stable. In the other limit, if its carbon can also become graphite with no barrier, which may be too easy, the precursor alone first goes on depositing at 325 °C in rev-vdW-DF2. Only bare C atoms and chains become graphite, so any other fragments can jam the face, and delay that by over 100 K.", "rev-vdW-DF2": 225.0, "r²SCAN+rVV10": 150.0, "optB88-vdW": 225.0, "RPBE": 0.0}, {"member": "HCHO", "note": "The precursor's carbon has no sink in the model's main runs, so any that stays shuts the face, and limits the growth by assumption. A lack of deposition by the precursor alone, or a window's upper end, is therefore no sign that it's stable. In the other limit, if its carbon can also become graphite with no barrier, which may be too easy, the precursor alone first goes on depositing at 325 °C in rev-vdW-DF2. Only bare C atoms and chains become graphite, so any other fragments can jam the face, and delay that by over 100 K. ", "rev-vdW-DF2": 0.0, "r²SCAN+rVV10": 0.0, "optB88-vdW": 0.0, "RPBE": 0.0}, {"member": "HCOOH", "note": "The precursor's carbon has no sink in the model's main runs, so any that stays shuts the face, and limits the growth by assumption. A lack of deposition by the precursor alone, or a window's upper end, is therefore no sign that it's stable. In the other limit, if its carbon can also become graphite with no barrier, which may be too easy, the precursor alone first goes on depositing at 325 °C in rev-vdW-DF2. Only bare C atoms and chains become graphite, so any other fragments can jam the face, and delay that by over 100 K.", "rev-vdW-DF2": 0.0, "r²SCAN+rVV10": 0.0, "optB88-vdW": 0.0, "RPBE": 0.0}, {"member": "HI and then H2", "note": "With shared crowding, 100 K. The precursor's own deposition leaves 25 K of rev-vdW-DF2's window if its carbon can also become graphite with no barrier. At 350 °C rev-vdW-DF2 favours solid C after Rh(EtCp)(chd), by 0.81 eV an atom; and C after HI, by 0.71 eV an atom. The model keeps such atoms on top, for another dose to remove, so a real film may be less pure, or that solid. The precursor's carbon has no sink in the model's main runs, so any that stays shuts the face, and limits the growth by assumption. A lack of deposition by the precursor alone, or a window's upper end, is therefore no sign that it's stable. In the other limit, if its carbon can also become graphite with no barrier, which may be too easy, the precursor alone first goes on depositing at 325 °C in rev-vdW-DF2. Only bare C atoms and chains become graphite, so any other fragments can jam the face, and delay that by over 100 K.", "rev-vdW-DF2": 125.0, "r²SCAN+rVV10": 125.0, "optB88-vdW": 125.0, "RPBE": 0.0}, {"member": "N2H4", "note": "With shared crowding, 0 K. The precursor's own deposition leaves 0 K of rev-vdW-DF2's window if its carbon can also become graphite with no barrier. At 375 °C rev-vdW-DF2 favours solid C after Rh(EtCp)(chd), by 0.82 eV an atom. The model keeps such atoms on top, for another dose to remove, so a real film may be less pure, or that solid. The precursor's carbon has no sink in the model's main runs, so any that stays shuts the face, and limits the growth by assumption. A lack of deposition by the precursor alone, or a window's upper end, is therefore no sign that it's stable. In the other limit, if its carbon can also become graphite with no barrier, which may be too easy, the precursor alone first goes on depositing at 325 °C in rev-vdW-DF2. Only bare C atoms and chains become graphite, so any other fragments can jam the face, and delay that by over 100 K.", "rev-vdW-DF2": 75.0, "r²SCAN+rVV10": 50.0, "optB88-vdW": 100.0, "RPBE": 0.0}, {"member": "N2O", "note": "With shared crowding, 25 K. The precursor's own deposition leaves 50 K of rev-vdW-DF2's window if its carbon can also become graphite with no barrier. At 350 °C rev-vdW-DF2 favours solid C after Rh(EtCp)(chd), by 0.73 eV an atom; and RhO2 after N2O, by 0.07 eV an atom. The model keeps such atoms on top, for another dose to remove, so a real film may be less pure, or that solid. The precursor's carbon has no sink in the model's main runs, so any that stays shuts the face, and limits the growth by assumption. A lack of deposition by the precursor alone, or a window's upper end, is therefore no sign that it's stable. In the other limit, if its carbon can also become graphite with no barrier, which may be too easy, the precursor alone first goes on depositing at 325 °C in rev-vdW-DF2. Only bare C atoms and chains become graphite, so any other fragments can jam the face, and delay that by over 100 K.", "rev-vdW-DF2": 150.0, "r²SCAN+rVV10": 100.0, "optB88-vdW": 175.0, "RPBE": 0.0}, {"member": "NH3", "note": "With shared crowding, 0 K. The precursor's own deposition leaves 0 K of rev-vdW-DF2's window if its carbon can also become graphite with no barrier. At 400 °C rev-vdW-DF2 favours solid C after Rh(EtCp)(chd), by 0.83 eV an atom. The model keeps such atoms on top, for another dose to remove, so a real film may be less pure, or that solid. The precursor's carbon has no sink in the model's main runs, so any that stays shuts the face, and limits the growth by assumption. A lack of deposition by the precursor alone, or a window's upper end, is therefore no sign that it's stable. In the other limit, if its carbon can also become graphite with no barrier, which may be too easy, the precursor alone first goes on depositing at 325 °C in rev-vdW-DF2. Only bare C atoms and chains become graphite, so any other fragments can jam the face, and delay that by over 100 K. At 375 °C in rev-vdW-DF2 the cycles don't settle, but swing, and their mean is given. Such swings need the model's uniform layer, and may not be real.", "rev-vdW-DF2": 25.0, "r²SCAN+rVV10": 0.0, "optB88-vdW": 25.0, "RPBE": 0.0}, {"member": "NH3 and then H2", "note": "With shared crowding, 100 K. The precursor's own deposition leaves 25 K of rev-vdW-DF2's window if its carbon can also become graphite with no barrier. At 350 °C rev-vdW-DF2 favours solid C after Rh(EtCp)(chd), by 0.81 eV an atom; and C after NH3, by 0.78 eV an atom. The model keeps such atoms on top, for another dose to remove, so a real film may be less pure, or that solid. The precursor's carbon has no sink in the model's main runs, so any that stays shuts the face, and limits the growth by assumption. A lack of deposition by the precursor alone, or a window's upper end, is therefore no sign that it's stable. In the other limit, if its carbon can also become graphite with no barrier, which may be too easy, the precursor alone first goes on depositing at 325 °C in rev-vdW-DF2. Only bare C atoms and chains become graphite, so any other fragments can jam the face, and delay that by over 100 K.", "rev-vdW-DF2": 125.0, "r²SCAN+rVV10": 125.0, "optB88-vdW": 125.0, "RPBE": 0.0}, {"member": "O2", "note": "With shared crowding, 0 K. The precursor's own deposition leaves 150 K of rev-vdW-DF2's window if its carbon can also become graphite with no barrier. At 300 °C rev-vdW-DF2 favours solid C after Rh(EtCp)(chd), by 0.72 eV an atom; and RhO2 after O2, by 0.40 eV an atom. The model keeps such atoms on top, for another dose to remove, so a real film may be less pure, or that solid. The precursor's carbon has no sink in the model's main runs, so any that stays shuts the face, and limits the growth by assumption. A lack of deposition by the precursor alone, or a window's upper end, is therefore no sign that it's stable. In the other limit, if its carbon can also become graphite with no barrier, which may be too easy, the precursor alone first goes on depositing at 325 °C in rev-vdW-DF2. Only bare C atoms and chains become graphite, so any other fragments can jam the face, and delay that by over 100 K. RhO2 leaves as fast as its vapour pressure in the model allows at 350 to 400 °C in RPBE. That rate is an upper bound, and the pressure can be several powers of ten off, so any etching, onset or end of growth there is unsure. Up to 400 °C the film is etched as RhO2 in only some functionals (375 to 400 °C in RPBE), so that may be their error. At 375 °C that gas's vapour pressure is about 1e-17 Pa in rev-vdW-DF2, 1e-23 Pa in r²SCAN+rVV10, 1e-18 Pa in optB88-vdW and 1e-5 Pa in RPBE.", "rev-vdW-DF2": 250.0, "r²SCAN+rVV10": 200.0, "optB88-vdW": 225.0, "RPBE": 0.0}, {"member": "O2 and then CH3OH", "note": "With shared crowding, 0 K. The precursor's own deposition leaves 175 K of rev-vdW-DF2's window if its carbon can also become graphite with no barrier. At 275 °C rev-vdW-DF2 favours solid C after Rh(EtCp)(chd), by 0.68 eV an atom; and RhO2 after O2, by 0.39 eV an atom; and C after CH3OH, by 0.21 eV an atom. The model keeps such atoms on top, for another dose to remove, so a real film may be less pure, or that solid. The precursor's carbon has no sink in the model's main runs, so any that stays shuts the face, and limits the growth by assumption. A lack of deposition by the precursor alone, or a window's upper end, is therefore no sign that it's stable. In the other limit, if its carbon can also become graphite with no barrier, which may be too easy, the precursor alone first goes on depositing at 325 °C in rev-vdW-DF2. Only bare C atoms and chains become graphite, so any other fragments can jam the face, and delay that by over 100 K. RhO2 leaves as fast as its vapour pressure in the model allows at 350 to 400 °C in RPBE. That rate is an upper bound, and the pressure can be several powers of ten off, so any etching, onset or end of growth there is unsure. Up to 400 °C the film is etched as RhO2 in only some functionals (375 to 400 °C in RPBE), so that may be their error. At 375 °C that gas's vapour pressure is about 1e-17 Pa in rev-vdW-DF2, 1e-23 Pa in r²SCAN+rVV10, 1e-18 Pa in optB88-vdW and 1e-5 Pa in RPBE.", "rev-vdW-DF2": 275.0, "r²SCAN+rVV10": 200.0, "optB88-vdW": 275.0, "RPBE": 0.0}, {"member": "O2 and then H2", "note": "With shared crowding, 150 K. The precursor's own deposition leaves 200 K of rev-vdW-DF2's window if its carbon can also become graphite with no barrier. At 275 °C rev-vdW-DF2 favours solid C after Rh(EtCp)(chd), by 0.62 eV an atom; and RhO2 after O2, by 0.39 eV an atom. The model keeps such atoms on top, for another dose to remove, so a real film may be less pure, or that solid. The precursor's carbon has no sink in the model's main runs, so any that stays shuts the face, and limits the growth by assumption. A lack of deposition by the precursor alone, or a window's upper end, is therefore no sign that it's stable. In the other limit, if its carbon can also become graphite with no barrier, which may be too easy, the precursor alone first goes on depositing at 325 °C in rev-vdW-DF2. Only bare C atoms and chains become graphite, so any other fragments can jam the face, and delay that by over 100 K. RhO2 leaves as fast as its vapour pressure in the model allows at 350 to 400 °C in RPBE. That rate is an upper bound, and the pressure can be several powers of ten off, so any etching, onset or end of growth there is unsure. Up to 400 °C the film is etched as RhO2 in only some functionals (375 to 400 °C in RPBE), so that may be their error. At 375 °C that gas's vapour pressure is about 1e-17 Pa in rev-vdW-DF2, 1e-23 Pa in r²SCAN+rVV10, 1e-18 Pa in optB88-vdW and 1e-5 Pa in RPBE.", "rev-vdW-DF2": 300.0, "r²SCAN+rVV10": 275.0, "optB88-vdW": 300.0, "RPBE": 0.0}, {"member": "O2 and then NH3", "note": "With shared crowding, 50 K. The precursor's own deposition leaves 175 K of rev-vdW-DF2's window if its carbon can also become graphite with no barrier. At 275 °C rev-vdW-DF2 favours solid C after Rh(EtCp)(chd), by 0.72 eV an atom; and RhO2 after O2, by 0.39 eV an atom; and RhO2 after NH3, by 0.39 eV an atom. The model keeps such atoms on top, for another dose to remove, so a real film may be less pure, or that solid. Its outcome depends on steps whose tops weren't found. The precursor's carbon has no sink in the model's main runs, so any that stays shuts the face, and limits the growth by assumption. A lack of deposition by the precursor alone, or a window's upper end, is therefore no sign that it's stable. In the other limit, if its carbon can also become graphite with no barrier, which may be too easy, the precursor alone first goes on depositing at 325 °C in rev-vdW-DF2. Only bare C atoms and chains become graphite, so any other fragments can jam the face, and delay that by over 100 K. RhO2 leaves as fast as its vapour pressure in the model allows at 350 to 400 °C in RPBE. That rate is an upper bound, and the pressure can be several powers of ten off, so any etching, onset or end of growth there is unsure. Up to 400 °C the film is etched as RhO2 in only some functionals (375 to 400 °C in RPBE), so that may be their error. At 375 °C that gas's vapour pressure is about 1e-17 Pa in rev-vdW-DF2, 1e-23 Pa in r²SCAN+rVV10, 1e-18 Pa in optB88-vdW and 1e-5 Pa in RPBE.", "rev-vdW-DF2": 275.0, "r²SCAN+rVV10": 200.0, "optB88-vdW": 225.0, "RPBE": 0.0}, {"member": "O3", "note": "With shared crowding, 0 K. The precursor's own deposition leaves 150 K of rev-vdW-DF2's window if its carbon can also become graphite with no barrier. At 300 °C rev-vdW-DF2 favours solid C after Rh(EtCp)(chd), by 0.72 eV an atom; and RhO2 after O3, by 1.18 eV an atom. The model keeps such atoms on top, for another dose to remove, so a real film may be less pure, or that solid. The precursor's carbon has no sink in the model's main runs, so any that stays shuts the face, and limits the growth by assumption. A lack of deposition by the precursor alone, or a window's upper end, is therefore no sign that it's stable. In the other limit, if its carbon can also become graphite with no barrier, which may be too easy, the precursor alone first goes on depositing at 325 °C in rev-vdW-DF2. Only bare C atoms and chains become graphite, so any other fragments can jam the face, and delay that by over 100 K. RhO2 leaves as fast as its vapour pressure in the model allows at 350 °C in RPBE. That rate is an upper bound, and the pressure can be several powers of ten off, so any etching, onset or end of growth there is unsure.", "rev-vdW-DF2": 250.0, "r²SCAN+rVV10": 225.0, "optB88-vdW": 225.0, "RPBE": 0.0}, {"member": "O3 and then H2", "note": "With shared crowding, 150 K. The precursor's own deposition leaves 225 K of rev-vdW-DF2's window if its carbon can also become graphite with no barrier. At 250 °C rev-vdW-DF2 favours solid C after Rh(EtCp)(chd), by 0.52 eV an atom; and RhO2 after O3, by 1.24 eV an atom. The model keeps such atoms on top, for another dose to remove, so a real film may be less pure, or that solid. The precursor's carbon has no sink in the model's main runs, so any that stays shuts the face, and limits the growth by assumption. A lack of deposition by the precursor alone, or a window's upper end, is therefore no sign that it's stable. In the other limit, if its carbon can also become graphite with no barrier, which may be too easy, the precursor alone first goes on depositing at 325 °C in rev-vdW-DF2. Only bare C atoms and chains become graphite, so any other fragments can jam the face, and delay that by over 100 K.", "rev-vdW-DF2": 325.0, "r²SCAN+rVV10": 300.0, "optB88-vdW": 300.0, "RPBE": 0.0}, {"member": "chd", "note": "The precursor's carbon has no sink in the model's main runs, so any that stays shuts the face, and limits the growth by assumption. A lack of deposition by the precursor alone, or a window's upper end, is therefore no sign that it's stable. In the other limit, if its carbon can also become graphite with no barrier, which may be too easy, the precursor alone first goes on depositing at 325 °C in rev-vdW-DF2. Only bare C atoms and chains become graphite, so any other fragments can jam the face, and delay that by over 100 K.", "rev-vdW-DF2": 0.0, "r²SCAN+rVV10": 0.0, "optB88-vdW": 0.0, "RPBE": 0.0}], "agreement": {"margin": 25.0, "all methods but RPBE": {"on_each_member's_sign": {"agree": 14, "disagree": 0, "too_close_to_tell": 9}, "on_each_pair's_order": {"agree": 184, "disagree": 0, "too_close_to_tell": 69}}, "all methods": {"on_each_member's_sign": {"agree": 0, "disagree": 0, "too_close_to_tell": 23}, "on_each_pair's_order": {"agree": 0, "disagree": 0, "too_close_to_tell": 253}}, "r²SCAN+rVV10 against rev-vdW-DF2": {"on_each_member's_sign": {"agree": 14, "disagree": 0, "too_close_to_tell": 9}, "on_each_pair's_order": {"agree": 190, "disagree": 0, "too_close_to_tell": 63}, "mean_difference": -19.6, "mean_absolute_difference_as_percent_of_the_mean_size": 16.7, "mean_absolute_difference_in_changes_between_members_as_percent_of_their_mean_size": 20.9}, "optB88-vdW against rev-vdW-DF2": {"on_each_member's_sign": {"agree": 14, "disagree": 0, "too_close_to_tell": 9}, "on_each_pair's_order": {"agree": 188, "disagree": 0, "too_close_to_tell": 65}, "mean_difference": -2.17, "mean_absolute_difference_as_percent_of_the_mean_size": 7.4, "mean_absolute_difference_in_changes_between_members_as_percent_of_their_mean_size": 11.8}, "RPBE against rev-vdW-DF2": {"on_each_member's_sign": {"agree": 0, "disagree": 0, "too_close_to_tell": 23}, "on_each_pair's_order": {"agree": 0, "disagree": 0, "too_close_to_tell": 253}, "mean_difference": -117.0, "mean_absolute_difference_as_percent_of_the_mean_size": 100.0, "mean_absolute_difference_in_changes_between_members_as_percent_of_their_mean_size": 100.0}}}]}